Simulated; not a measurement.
{"material": "Cmce P(010) on F-43m GaSb(100)", "family": "junctions of semiconductors and insulators", "design": {"substrate": "GaSb", "film": "P", "fit": 1}, "method": "One abrupt interface between two stoichiometric slabs in vacuum, at 0 K, with the film strained to the substrate. Indices are on the axes of each space group's standard setting. Each crystal was relaxed beforehand in r²SCAN+rVV10 in VASP. The learned potential PET-MAD ranked its faces and endings, and with D3 chose the arrangement, and but for magnetic metals and some other magnets set the film's thinning and inner displacements and each slab's far face, which DFT holds as they are. r²SCAN+rVV10 in our DFT code (PAW, 480 eV, dipole correction) relaxed up to 6 Å on each side of the interface, and the same atoms of each slab alone, for up to three pairs of endings. The values are those of the pair with the highest work of separation less the cost of its two cuts, which is the potential's less what the bare slabs gain in DFT. Band edges are those of the unstrained bulk crystals in HSE06, plus any spin–orbit shift from r²SCAN in VASP, lined up by the atoms' potentials in each slab's middle, and followed to the interface along any field there.", "check_against_measurements": {"summary": "The valence offsets were compared with published measurements on 103 pairs, whatever face was measured, and the conduction offsets on 40, many of them derived from measured gaps. They were 0.91 and 0.93 eV off (root mean square). Half of the valence offsets were within 0.38 eV, but 19 missed by over 1 eV, and the worst by 3.9 eV. Sorted afterwards, those with a face that is said to be made neutral by a partly filled plane, or with a warning of a field, did no better than predicting no change, and those with a gap of over 6 eV were about 1.2 eV off. The work and the dipole are unchecked. About a fifth of the library was added after this comparison: most of its magnets, ordered alloys and semimetals, every crystal of over 24 atoms, and those with Pr, Nd or a noble gas.", "properties": {"valence offset": {"bar": "missed, with a mean error in a change of 0.92 eV, against a bar of 0.35 and 1.76 for predicting no change", "least_change_taken_as_resolved": "0.95 eV"}, "conduction offset": {"bar": "missed, with a mean error in a change of 0.70 eV, against a bar of 0.35 and 1.42 for predicting no change", "least_change_taken_as_resolved": "0.95 eV"}}}, "known_limit": "Our DFT code often warns that a k-mesh, which is shifted off Γ, lacks the crystal's symmetry. For 107 bulk crystals with that warning, the HSE06 gaps were within 0.1 eV of VASP's. Its effect on the slabs is untested.", "warnings": ["Nothing tests how far the two crystals would react in time, or whether this interface could be grown. Other faces, endings or oxygen contents can give very different values."], "caution": "Some of these results are doubtful; see the notes after them.", "substrate": {"formula": "GaSb", "space_group": "F-43m", "lattice_lengths_A": [6.11, 6.11, 6.11], "face": "(100)", "cells_in_the_ending": 2, "outer_planes_before_relaxing": "Ga, Sb₂ at 1.5 Å", "on_the_relaxed_bare_face": "each element's outermost atom lies at a depth of 0.0 Å for Ga and 0.1 Å for Sb", "hse06_gap_eV": 0.61, "r2scan_rvv10_gap_without_spin_orbit_coupling_eV": 0.49, "spin_orbit_coupling_included": true, "bare_ionisation_energy_eV": 4.34, "bare_electron_affinity_eV": 3.72}, "film": {"formula": "P", "space_group": "Cmce", "lattice_lengths_A": [3.287, 10.659, 4.484], "face": "(010)", "cells_in_the_ending": 1, "outer_planes_before_relaxing": "P₂, P₂ at 2.1 Å", "note": "The lattice lengths are the unstrained crystal's, and the bare levels the strained film's.", "hse06_gap_eV": 0.39, "r2scan_rvv10_gap_without_spin_orbit_coupling_eV": 0.01, "spin_orbit_coupling_included": false, "bare_ionisation_energy_eV": 4.56, "bare_electron_affinity_eV": 4.17}, "fit": "8 cells of P(010) on 6 of GaSb(100), with [001] along [01-1], in 112.0 Å² and 256 atoms; the film is strained by −1.4% and −3.6% in the plane and +0.3% along its normal", "values": {"valence_offset_eV": -0.19, "conduction_offset_eV": -0.41, "work_of_separation_J_per_m2": 0.44, "shortest_distance_across_A": 2.7, "interface_dipole_eV": 0.04, "alignment": "staggered (type II), with the lower conduction edge in P and the higher valence edge in GaSb"}, "standard_errors": {}, "definitions": {"valence_offset_eV": "The film's valence edge less the substrate's.", "conduction_offset_eV": "The film's conduction edge less the substrate's.", "work_of_separation_J_per_m2": "The energy to part the interface into two relaxed slabs, with the film still strained.", "shortest_distance_across_A": "The shortest distance between an atom of the substrate and one of the film.", "interface_dipole_eV": "How far joining raises the film's levels against the substrate's, from where a common vacuum level puts them."}, "search": ["the learned potential PET-MAD, with D3's dispersion, relaxed 32 placings of 2 pairs of endings, and has a work of separation of 0.49 J/m² for this one", "GaSb(100) is made neutral by a partly filled outer plane, and ends, before relaxing and in 2 cells of its face, in Ga, Sb₂ at 1.5 Å", "P ends, before relaxing and in one cell of its face, in P₂, P₂ at 2.1 Å"], "other_endings": ["in the same DFT with GaSb ending in Sb, Ga₂ at 1.5 Å, which ranks 0.34 J/m² behind: valence offset +0.23 eV, conduction offset +0.01 eV, dipole −0.21 eV and work of separation 0.35 J/m², with a bare ionisation energy of 5.00 eV for GaSb and P–Sb nearest across (its joined cell's furthest atom, of Sb, moved 1.48 Å; less sure, for a field in a slab, charge in r²SCAN's own bands, states deep in a bare slab's gap and a rearranged joined cell)"], "bonding": "shortest distance across 2.70 Å (P–Ga, the film's atom first); contacts within 1.17 times their covalent radii and 0.7 Å of both atoms' shortest: none", "structure": {"cell_A": [[0.0, 8.64, 0.0], [-12.961, -4.32, 0.0], [0.0, 0.0, 61.44]], "symbols": "Ga Sb Sb Ga Ga Sb Sb Ga Ga Sb Sb Ga Ga Sb Sb Ga Ga Sb Sb Ga Ga Sb Sb Ga Ga Sb Sb Ga Ga Sb Sb Ga Ga Sb Sb Ga Ga Sb Sb Ga Ga Sb Sb Ga Ga Sb Sb Ga Ga Sb Sb Ga Ga Sb Sb Ga Ga Sb Sb Ga Ga Sb Sb Ga Ga Sb Sb Ga Ga Sb Sb Ga Ga Sb Sb Ga Ga Sb Sb Ga Ga Sb Sb Ga Ga Sb Sb Ga Ga Sb Sb Ga Ga Sb Sb Ga P P P P P P P P P P P P P P P P P P P P P P P P P P P P P P P P P P P P P P P P P P P P P P P P P P P P P P P P P P P P P P P P P P P P P P P P P P P P P P P P P P P P P P P P P P P P P P P P P P P P P P P P P P P P P P P P P P P P P P P P P P P P P P P P P P P P P P P P P P P P P P P P P P P P P P P P P P P P P P P P", "substrate_atoms": 96, "positions_from_the_learned_potential_A": [[-12.95, 4.32, 6.57], [-6.8, 4.32, 6.69], [-10.46, 4.32, 6.68], [-10.8, -2.16, 8.29], [-10.8, 2.16, 8.29], [-8.64, 2.15, 9.86], [-8.64, -2.15, 9.86], [-8.64, -0.0, 11.38], [-8.64, 4.32, 11.38], [-6.48, 4.32, 12.91], [-10.8, 4.32, 12.91], [-6.48, 2.16, 14.44], [-6.48, 6.48, 14.44], [-8.64, 2.16, 15.97], [-8.64, -2.16, 15.97], [0.0, 0.0, 17.49], [-8.64, 4.32, 17.49], [-6.48, 4.32, 19.02], [-10.8, 4.32, 19.02], [-6.48, 2.16, 20.55], [-10.8, 2.16, 20.55], [-8.64, 2.16, 22.08], [-8.64, -2.16, 22.08], [0.0, 0.0, 23.6], [-8.64, 4.32, 23.6], [-6.49, 4.34, 25.1], [-10.79, 4.32, 25.13], [-10.82, -2.16, 26.69], [-10.81, 2.15, 26.69], [-8.63, 1.8, 28.18], [-8.62, -1.86, 28.21], [-8.51, 4.28, 28.89], [-4.31, 4.32, 6.57], [-11.12, 0.0, 6.69], [-1.82, 4.32, 6.68], [-2.16, 6.48, 8.29], [-2.16, 2.16, 8.29], [-12.96, -2.17, 9.86], [-0.0, 6.49, 9.86], [-0.0, 0.0, 11.38], [-0.0, 4.32, 11.38], [-10.8, -0.0, 12.91], [-2.16, 4.32, 12.91], [-10.8, -2.16, 14.44], [-10.8, 2.16, 14.44], [-0.0, 2.16, 15.97], [-0.0, 6.48, 15.97], [-4.32, 4.32, 17.49], [0.0, 4.32, 17.49], [-10.8, -0.0, 19.02], [-2.16, 4.32, 19.02], [-10.8, -2.16, 20.55], [-2.16, 2.16, 20.55], [0.0, 2.16, 22.08], [-0.0, 6.48, 22.08], [-4.32, 4.32, 23.6], [0.0, 4.32, 23.6], [-10.82, -0.0, 25.13], [-2.14, 4.32, 25.13], [-2.15, 6.48, 26.69], [-2.14, 2.16, 26.69], [-12.96, -2.53, 28.25], [-0.0, 6.75, 28.27], [-12.95, -0.05, 29.13], [-8.63, -0.0, 6.57], [-2.48, 0.0, 6.69], [-6.14, -0.0, 6.68], [-6.48, 2.16, 8.29], [-6.48, -2.16, 8.29], [-4.32, 6.47, 9.86], [-4.32, 2.17, 9.86], [-4.32, 4.32, 11.38], [-4.32, 0.0, 11.38], [-2.16, 0.0, 12.91], [-6.48, 0.0, 12.91], [-2.16, 6.48, 14.44], [-2.16, 2.16, 14.44], [-4.32, 6.48, 15.97], [-4.32, 2.16, 15.97], [-8.64, 0.0, 17.49], [-4.32, 0.0, 17.49], [-2.16, -0.0, 19.02], [-6.48, -0.0, 19.02], [-2.16, 6.48, 20.55], [-6.48, 6.48, 20.55], [-4.32, 6.48, 22.08], [-4.32, 2.16, 22.08], [-8.64, 0.0, 23.6], [-4.32, 0.0, 23.6], [-2.17, 0.0, 25.13], [-6.47, 0.01, 25.1], [-6.5, 2.18, 26.64], [-6.46, -2.14, 26.64], [-4.33, 6.13, 28.18], [-4.34, 2.46, 28.21], [-4.43, -0.03, 28.9], [-3.23, 1.64, 54.87], [-1.61, 0.18, 54.87], [-3.23, 2.33, 52.75], [-1.61, 3.8, 52.75], [-1.6, 1.6, 49.56], [-3.22, 0.13, 49.56], [-1.6, 2.29, 47.42], [-3.22, 3.76, 47.42], [-3.22, 1.6, 44.21], [-1.6, 0.13, 44.21], [-3.22, 2.29, 42.07], [-1.6, 3.76, 42.07], [-1.6, 1.6, 38.87], [-3.22, 0.13, 38.87], [-1.6, 2.29, 36.73], [-3.22, 3.76, 36.73], [-3.22, 1.67, 33.54], [-1.64, 0.15, 33.61], [-3.23, 2.31, 31.38], [-1.53, 3.72, 31.37], [-3.23, 5.96, 54.87], [-1.61, 4.5, 54.87], [-3.23, 6.65, 52.75], [-1.61, -0.52, 52.75], [-1.6, 5.92, 49.56], [-3.22, 4.45, 49.56], [-1.6, 6.61, 47.42], [-3.22, -0.56, 47.42], [-3.22, 5.92, 44.21], [-1.6, 4.45, 44.21], [-3.22, 6.61, 42.07], [-1.6, 8.08, 42.07], [-1.6, 5.92, 38.87], [-3.22, 4.45, 38.87], [-1.6, 6.61, 36.73], [-3.22, -0.56, 36.73], [-3.24, 5.92, 33.59], [-1.6, 4.47, 33.51], [-3.17, 6.57, 31.45], [-1.6, -0.52, 31.46], [-6.47, 1.64, 54.87], [-4.85, 0.18, 54.87], [-6.47, 2.33, 52.75], [-4.85, 3.8, 52.75], [-4.84, 1.6, 49.56], [-6.46, 0.13, 49.56], [-4.84, 2.29, 47.42], [-6.46, 3.76, 47.42], [-6.46, 1.6, 44.21], [-4.84, 0.13, 44.21], [-6.46, 2.29, 42.07], [-4.84, 3.76, 42.07], [-4.84, 1.6, 38.87], [-6.46, 0.13, 38.87], [-4.84, 2.29, 36.73], [-6.46, 3.76, 36.73], [-6.48, 1.64, 33.49], [-4.84, 0.2, 33.45], [-6.44, 2.3, 31.34], [-4.84, 3.83, 31.38], [-6.47, 5.96, 54.87], [-4.85, 4.5, 54.87], [-6.47, -1.99, 52.75], [-4.85, -0.52, 52.75], [-4.84, 5.92, 49.56], [-6.46, 4.45, 49.56], [-4.84, 6.61, 47.42], [-6.46, -0.56, 47.42], [-6.46, 5.92, 44.21], [-4.84, 4.45, 44.21], [-6.46, -2.03, 42.07], [-4.84, -0.56, 42.07], [-4.84, 5.92, 38.87], [-6.46, 4.45, 38.87], [-4.84, 6.61, 36.73], [-6.46, -0.56, 36.73], [-6.46, 5.96, 33.49], [-4.87, 4.46, 33.54], [-6.5, -2.02, 31.35], [-4.81, -0.61, 31.34], [-9.71, 1.64, 54.87], [-8.09, 0.18, 54.87], [-9.71, 2.33, 52.75], [-8.09, 3.8, 52.75], [-8.08, 1.6, 49.56], [-9.7, 0.13, 49.56], [-8.08, 2.29, 47.42], [-9.7, 3.76, 47.42], [-9.7, 1.6, 44.21], [-8.08, 0.13, 44.21], [-9.7, 2.29, 42.07], [-8.08, 3.76, 42.07], [-8.08, 1.6, 38.87], [-9.7, 0.13, 38.87], [-8.08, 2.29, 36.73], [-9.7, 3.76, 36.73], [-9.71, 1.6, 33.59], [-8.07, 0.14, 33.53], [-9.77, 2.24, 31.45], [-8.13, 3.71, 31.34], [-9.71, -2.68, 54.87], [-8.09, 4.5, 54.87], [-9.71, -1.99, 52.75], [-8.09, -0.52, 52.75], [-8.08, 5.92, 49.56], [-9.7, 4.45, 49.56], [-8.08, -2.03, 47.42], [-9.7, -0.56, 47.42], [-9.7, -2.72, 44.21], [-8.08, 4.45, 44.21], [-9.7, -2.03, 42.07], [-8.08, -0.56, 42.07], [-8.08, 5.92, 38.87], [-9.7, 4.45, 38.87], [-8.08, -2.03, 36.73], [-9.7, -0.56, 36.73], [-9.72, -2.65, 33.54], [-8.1, 4.52, 33.45], [-9.7, -2.0, 31.38], [-8.1, -0.49, 31.38], [-12.95, 1.64, 54.87], [-11.33, 0.18, 54.87], [-12.95, 2.33, 52.75], [-11.33, 3.8, 52.75], [-11.32, 1.6, 49.56], [-12.94, 0.13, 49.56], [-11.32, 2.29, 47.42], [-12.94, 3.76, 47.42], [-12.94, 1.6, 44.21], [-11.32, 0.13, 44.21], [-12.94, 2.29, 42.07], [-11.32, 3.76, 42.07], [-11.32, 1.6, 38.87], [-12.94, 0.13, 38.87], [-11.32, 2.29, 36.73], [-12.94, 3.76, 36.73], [-12.95, 1.62, 33.64], [-11.34, 0.15, 33.51], [-12.95, 2.33, 31.52], [-11.34, 3.8, 31.46], [-12.95, -2.68, 54.87], [-11.33, 4.5, 54.87], [-12.95, -1.99, 52.75], [-11.33, -0.52, 52.75], [-11.32, -2.72, 49.56], [-12.94, -4.19, 49.56], [-11.32, -2.03, 47.42], [-12.94, -0.56, 47.42], [-12.94, -2.72, 44.21], [-11.32, 4.45, 44.21], [-12.94, -2.03, 42.07], [-11.32, -0.56, 42.07], [-11.32, -2.72, 38.87], [-12.94, -4.19, 38.87], [-11.32, -2.03, 36.73], [-12.94, -0.56, 36.73], [-12.95, -2.72, 33.7], [-11.3, 4.47, 33.61], [-12.95, -2.16, 31.55], [-11.41, -0.6, 31.36]], "relaxed_positions_A": [[-12.95, 4.32, 6.57], [-6.8, 4.32, 6.69], [-10.46, 4.32, 6.68], [-10.8, -2.16, 8.29], [-10.8, 2.16, 8.29], [-8.64, 2.15, 9.86], [-8.64, -2.15, 9.86], [-8.64, 0.0, 11.38], [-8.64, 4.32, 11.38], [-6.48, 4.32, 12.91], [-10.8, 4.32, 12.91], [-6.48, 2.16, 14.44], [-6.48, 6.48, 14.44], [-8.64, 2.16, 15.97], [-8.64, -2.16, 15.97], [0.0, 0.0, 17.49], [-8.64, 4.32, 17.49], [-6.48, 4.32, 19.02], [-10.8, 4.32, 19.02], [-6.48, 2.16, 20.55], [-10.8, 2.16, 20.55], [-8.64, 2.16, 22.08], [-8.64, -2.16, 22.08], [0.0, 0.0, 23.6], [-8.64, 4.32, 23.6], [-6.49, 4.3, 25.11], [-10.79, 4.29, 25.13], [-10.81, -2.19, 26.67], [-10.79, 2.13, 26.67], [-8.62, 1.73, 28.23], [-8.63, -1.87, 28.25], [-8.54, 4.24, 28.78], [-4.31, 4.32, 6.57], [-11.12, 0.0, 6.69], [-1.82, 4.32, 6.68], [-2.16, 6.48, 8.29], [-2.16, 2.16, 8.29], [-12.96, -2.17, 9.86], [-0.0, 6.49, 9.86], [0.0, 0.0, 11.38], [0.0, 4.32, 11.38], [-10.8, 0.0, 12.91], [-2.16, 4.32, 12.91], [-10.8, -2.16, 14.44], [-10.8, 2.16, 14.44], [0.0, 2.16, 15.97], [0.0, 6.48, 15.97], [-4.32, 4.32, 17.49], [0.0, 4.32, 17.49], [-10.8, 0.0, 19.02], [-2.16, 4.32, 19.02], [-10.8, -2.16, 20.55], [-2.16, 2.16, 20.55], [0.0, 2.16, 22.08], [0.0, 6.48, 22.08], [-4.32, 4.32, 23.6], [0.0, 4.32, 23.6], [-10.81, -0.03, 25.13], [-2.15, 4.3, 25.13], [-2.17, 6.45, 26.67], [-2.15, 2.13, 26.67], [-12.96, -2.62, 28.24], [-0.0, 6.75, 28.28], [-12.96, -0.11, 28.85], [-8.63, -0.0, 6.57], [-2.48, 0.0, 6.69], [-6.14, -0.0, 6.68], [-6.48, 2.16, 8.29], [-6.48, -2.16, 8.29], [-4.32, 6.47, 9.86], [-4.32, 2.17, 9.86], [-4.32, 4.32, 11.38], [-4.32, 0.0, 11.38], [-2.16, 0.0, 12.91], [-6.48, 0.0, 12.91], [-2.16, 6.48, 14.44], [-2.16, 2.16, 14.44], [-4.32, 6.48, 15.97], [-4.32, 2.16, 15.97], [-8.64, 0.0, 17.49], [-4.32, 0.0, 17.49], [-2.16, 0.0, 19.02], [-6.48, 0.0, 19.02], [-2.16, 6.48, 20.55], [-6.48, 6.48, 20.55], [-4.32, 6.48, 22.08], [-4.32, 2.16, 22.08], [-8.64, 0.0, 23.6], [-4.32, 0.0, 23.6], [-2.17, -0.03, 25.13], [-6.47, -0.02, 25.11], [-6.49, 2.14, 26.64], [-6.47, -2.18, 26.64], [-4.34, 6.05, 28.23], [-4.34, 2.45, 28.25], [-4.41, -0.08, 28.78], [-3.24, 1.78, 54.99], [-1.62, 0.32, 55.0], [-3.24, 2.47, 52.87], [-1.62, 3.94, 52.87], [-1.61, 1.74, 49.68], [-3.23, 0.27, 49.68], [-1.61, 2.43, 47.54], [-3.23, 3.9, 47.54], [-3.23, 1.74, 44.34], [-1.61, 0.27, 44.34], [-3.23, 2.43, 42.2], [-1.61, 3.9, 42.2], [-1.61, 1.74, 38.99], [-3.23, 0.27, 38.99], [-1.61, 2.43, 36.85], [-3.23, 3.9, 36.85], [-3.22, 1.71, 33.63], [-1.63, 0.2, 33.63], [-3.23, 2.37, 31.46], [-1.55, 3.8, 31.42], [-3.24, 6.1, 54.99], [-1.62, 4.64, 55.0], [-3.24, 6.79, 52.87], [-1.62, -0.38, 52.87], [-1.61, 6.06, 49.68], [-3.23, 4.59, 49.68], [-1.61, 6.75, 47.54], [-3.23, -0.42, 47.54], [-3.23, 6.06, 44.34], [-1.61, 4.59, 44.34], [-3.23, 6.75, 42.2], [-1.61, 8.22, 42.2], [-1.61, 6.06, 38.99], [-3.23, 4.59, 38.99], [-1.61, 6.75, 36.85], [-3.23, -0.42, 36.85], [-3.23, 5.98, 33.66], [-1.59, 4.53, 33.58], [-3.18, 6.63, 31.51], [-1.62, -0.47, 31.47], [-6.48, 1.78, 54.99], [-4.86, 0.32, 55.0], [-6.48, 2.47, 52.87], [-4.86, 3.94, 52.87], [-4.85, 1.74, 49.68], [-6.47, 0.27, 49.68], [-4.85, 2.43, 47.54], [-6.47, 3.9, 47.54], [-6.47, 1.74, 44.34], [-4.85, 0.27, 44.34], [-6.47, 2.43, 42.2], [-4.85, 3.9, 42.2], [-4.85, 1.74, 38.99], [-6.47, 0.27, 38.99], [-4.85, 2.43, 36.85], [-6.47, 3.9, 36.85], [-6.48, 1.69, 33.57], [-4.84, 0.25, 33.55], [-6.44, 2.35, 31.41], [-4.84, 3.87, 31.45], [-6.48, 6.1, 54.99], [-4.86, 4.64, 55.0], [-6.48, -1.85, 52.87], [-4.86, -0.38, 52.87], [-4.85, 6.06, 49.68], [-6.47, 4.59, 49.68], [-4.85, 6.75, 47.54], [-6.47, -0.42, 47.54], [-6.47, 6.06, 44.34], [-4.85, 4.59, 44.34], [-6.47, -1.89, 42.2], [-4.85, -0.42, 42.2], [-4.85, 6.06, 38.99], [-6.47, 4.59, 38.99], [-4.85, 6.75, 36.85], [-6.47, -0.42, 36.85], [-6.46, 6.01, 33.57], [-4.86, 4.5, 33.61], [-6.5, -1.98, 31.41], [-4.82, -0.54, 31.41], [-9.72, 1.78, 54.99], [-8.1, 0.32, 55.0], [-9.72, 2.47, 52.87], [-8.1, 3.94, 52.87], [-8.09, 1.74, 49.68], [-9.71, 0.27, 49.68], [-8.09, 2.43, 47.54], [-9.71, 3.9, 47.54], [-9.71, 1.74, 44.34], [-8.09, 0.27, 44.34], [-9.71, 2.43, 42.2], [-8.09, 3.9, 42.2], [-8.09, 1.74, 38.99], [-9.71, 0.27, 38.99], [-8.09, 2.43, 36.85], [-9.71, 3.9, 36.85], [-9.7, 1.66, 33.66], [-8.07, 0.18, 33.61], [-9.75, 2.3, 31.51], [-8.12, 3.78, 31.41], [-9.72, -2.54, 54.99], [-8.1, 4.64, 55.0], [-9.72, -1.85, 52.87], [-8.1, -0.38, 52.87], [-8.09, 6.06, 49.68], [-9.71, 4.59, 49.68], [-8.09, -1.89, 47.54], [-9.71, -0.42, 47.54], [-9.71, -2.58, 44.34], [-8.09, 4.59, 44.34], [-9.71, -1.89, 42.2], [-8.09, -0.42, 42.2], [-8.09, 6.06, 38.99], [-9.71, 4.59, 38.99], [-8.09, -1.89, 36.85], [-9.71, -0.42, 36.85], [-9.71, -2.61, 33.63], [-8.09, 4.57, 33.55], [-9.71, -1.95, 31.46], [-8.09, -0.45, 31.45], [-12.96, 1.78, 54.99], [-11.34, 0.32, 55.0], [-12.96, 2.47, 52.87], [-11.34, 3.94, 52.87], [-11.33, 1.74, 49.68], [-12.95, 0.27, 49.68], [-11.33, 2.43, 47.54], [-12.95, 3.9, 47.54], [-12.95, 1.74, 44.34], [-11.33, 0.27, 44.34], [-12.95, 2.43, 42.2], [-11.33, 3.9, 42.2], [-11.33, 1.74, 38.99], [-12.95, 0.27, 38.99], [-11.33, 2.43, 36.85], [-12.95, 3.9, 36.85], [-12.95, 1.7, 33.71], [-11.34, 0.21, 33.59], [-12.95, 2.38, 31.55], [-11.32, 3.85, 31.47], [-12.96, -2.54, 54.99], [-11.34, 4.64, 55.0], [-12.96, -1.85, 52.87], [-11.34, -0.38, 52.87], [-11.33, -2.58, 49.68], [-12.95, -4.05, 49.68], [-11.33, -1.89, 47.54], [-12.95, -0.42, 47.54], [-12.95, -2.58, 44.34], [-11.33, 4.59, 44.34], [-12.95, -1.89, 42.2], [-11.33, -0.42, 42.2], [-11.33, -2.58, 38.99], [-12.95, -4.05, 38.99], [-11.33, -1.89, 36.85], [-12.95, -0.42, 36.85], [-12.95, -2.66, 33.76], [-11.3, 4.52, 33.63], [-12.95, -2.06, 31.61], [-11.39, -0.52, 31.43]], "largest_force_eV_per_A": 0.032}, "notes_on_the_results": {"warnings": ["GaSb's bare levels, and so the dipole, are those of its partly filled plane, and may be far from a real surface's. So may the line-up, where the crystals hardly bond.", "r²SCAN all but closes P's gap, so its edges are less sure.", "Alone, the slab of GaSb has rearranged, moving an atom of Ga by 1.3 Å, much as in the joined cell. Its bare levels are that slab's, and the work is measured against it."]}, "run_times": ["structure search with the learned potential PET-MAD and D3 (256 atoms): 448 s on 16 vCPUs (Intel Xeon).", "r²SCAN+rVV10 potentials and edges of a bulk crystal in our DFT code, 2 runs (2 to 4 atoms): 4 to 6 s each on 16 vCPUs (AMD EPYC).", "HSE06 band edges of a bulk crystal in our DFT code, 2 runs (2 to 4 atoms): 7 to 8 s each on 16 vCPUs (AMD EPYC).", "r²SCAN+rVV10 relaxation of a slab in our DFT code, 5 runs (96 to 256 atoms): 166 to 1,050 s each on 16 vCPUs (Intel Xeon).", "r²SCAN+rVV10 single point of a slab in our DFT code, 2 runs (256 atoms): 298 to 462 s each on 60 vCPUs (Intel Xeon).", "r²SCAN+rVV10 single point of a slab in our DFT code, 3 runs (96 to 160 atoms): 148 to 301 s each on 16 vCPUs (Intel Xeon)."]}